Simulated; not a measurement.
{"material": "Fm-3m Mg₂Ge(111) on Cmcm AgCuS(001)", "family": "junctions of semiconductors and insulators", "design": {"substrate": "AgCuS", "film": "Mg2Ge", "fit": 1}, "method": "One abrupt interface between two stoichiometric slabs in vacuum, at 0 K, with the film strained to the substrate. Each crystal was relaxed beforehand in r²SCAN+rVV10 in VASP. The learned potential PET-MAD ranked its faces and endings, and with D3 chose the arrangement, and but for a ferromagnet set the film's thinning and inner displacements and each slab's far face, which DFT holds as they are. r²SCAN+rVV10 in our DFT code (PAW, 480 eV, dipole correction) relaxed up to 6 Å on each side of the interface, and the same atoms of each slab alone, for up to three pairs of endings. The values are those of the pair with the highest work of separation less what its two cuts cost in the potential. Band edges are those of the unstrained bulk crystals in HSE06, plus any spin–orbit shift from r²SCAN in VASP, lined up by the atoms' potentials in each slab's middle, and followed to the interface along any field there.", "check_against_measurements": {"summary": "The valence offsets were compared with published measurements on 103 pairs, whatever face was measured, and the conduction offsets on 40, many of them derived from measured gaps. They were 0.91 and 0.93 eV off (root mean square). Half of the valence offsets were within 0.38 eV, but 19 missed by over 1 eV, and the worst by 3.9 eV. Sorted afterwards, those with a face that is said to be made neutral by a partly filled plane, or with a warning of a field, did no better than predicting no change, and those with a gap of over 6 eV were about 1.2 eV off. The work and the dipole are unchecked. About a fifth of the library was added after this comparison: most of its magnets, ordered alloys and semimetals, every crystal of over 24 atoms, and those with Pr, Nd or a noble gas.", "properties": {"valence offset": {"bar": "missed, with a mean error in a change of 0.92 eV, against a bar of 0.35 and 1.76 for predicting no change", "least_change_taken_as_resolved": "0.95 eV"}, "conduction offset": {"bar": "missed, with a mean error in a change of 0.70 eV, against a bar of 0.35 and 1.42 for predicting no change", "least_change_taken_as_resolved": "0.95 eV"}}}, "warnings": ["Nothing tests whether the two crystals would react, or whether this interface could be grown. Other faces, endings or oxygen contents can give very different values."], "caution": "Some of these results are doubtful; see the notes after them.", "substrate": {"formula": "AgCuS", "space_group": "Cmcm", "lattice_lengths_A": [3.934, 6.718, 8.112], "face": "(001)", "cells_in_the_ending": 4, "outer_planes_before_relaxing": "S, Ag₄ at 2.0 Å", "hse06_gap_eV": 1.13, "spin_orbit_coupling_included": true, "bare_ionisation_energy_eV": 5.57, "bare_electron_affinity_eV": 4.45}, "film": {"formula": "Mg2Ge", "space_group": "Fm-3m", "lattice_lengths_A": [6.343, 6.343, 6.343], "face": "(111)", "cells_in_the_ending": 1, "outer_planes_before_relaxing": "Mg, Ge at 0.9 Å, Mg at 1.8 Å", "hse06_gap_eV": 0.42, "spin_orbit_coupling_included": true, "bare_ionisation_energy_eV": 3.37, "bare_electron_affinity_eV": 2.94}, "fit": "3 cells of Mg₂Ge(111) on 4 of AgCuS(001), with [11-2] along [1-10], in 52.9 Å² and 135 atoms; the film is strained by +1.3% and −0.1% in the plane and −0.1% along its normal", "values": {"valence_offset_eV": -0.11, "conduction_offset_eV": -0.82, "work_of_separation_J_per_m2": 1.28, "shortest_distance_across_A": 2.49, "interface_dipole_eV": -2.32, "alignment": "between types I and II, as the two valence edges are nearly level"}, "standard_errors": {"work_of_separation_J_per_m2": 0.04, "valence_offset_eV": 0.29, "conduction_offset_eV": 0.29, "interface_dipole_eV": 0.52, "shortest_distance_across_A": 0.09}, "definitions": {"valence_offset_eV": "The film's valence edge less the substrate's.", "conduction_offset_eV": "The film's conduction edge less the substrate's.", "work_of_separation_J_per_m2": "The energy to part the interface into two relaxed slabs, with the film still strained.", "shortest_distance_across_A": "The shortest distance between an atom of the substrate and one of the film.", "interface_dipole_eV": "How far joining raises the film's levels against the substrate's, from where a common vacuum level puts them.", "standard_errors": "Rough allowances for tied endings, a field in a slab or charge in r²SCAN's bands. They aren't statistical, and leave out the method's own error."}, "search": ["the learned potential PET-MAD, with D3's dispersion, relaxed 32 placings of 3 pairs of endings, and has a work of separation of 1.46 J/m² for this one", "AgCuS(001) is made neutral by a partly filled outer plane, and ends, before relaxing and in 4 cells of its face, in S, Ag₄ at 2.0 Å", "Mg₂Ge ends, before relaxing and in one cell of its face, in Mg, Ge at 0.9 Å, Mg at 1.8 Å"], "other_endings": ["in the same DFT with AgCuS ending in Cu₂S₂, Ag₄ at 2.0 Å, which ranks 0.02 J/m² behind: valence offset +0.31 eV, conduction offset −0.39 eV, dipole −1.29 eV and work of separation 1.21 J/m²", "in the same DFT with AgCuS ending in Cu₄S₃, Ag₄ at 2.0 Å, which ranks 0.04 J/m² behind: valence offset +0.31 eV, conduction offset −0.40 eV, dipole −1.48 eV and work of separation 1.24 J/m²", "another pair of endings ties with the first, in this ranking or in the potential's alone, so its values could have come first"], "bonding": "shortest distance across 2.49 Å (Mg–S, the film's atom first); contacts within 1.17 times their covalent radii and 0.7 Å of both atoms' shortest: Mg–S 5.7 per nm² at 2.49 Å, Ge–Ag 7.6 per nm² at 2.58–3.04 Å, Mg–Ag 18.9 per nm² at 2.79–2.92 Å", "structure": {"cell_A": [[7.785, 0.0, 0.0], [-3.81, 6.79, 0.0], [0.0, 0.0, 60.48]], "symbols": "Cu S Cu S Cu S Cu Ag Ag Ag Ag Cu S Cu S Cu S Cu S Ag Ag Ag Ag Cu S Cu S Cu S Cu S Ag Ag Ag Ag Cu S Cu S Cu S Cu S Ag Ag Ag Ag Cu S Cu S Cu S Cu S Ag Ag Ag Ag Cu S Cu S Cu S Cu S Ag Ag Ag Ag S Mg Ge Mg Mg Ge Mg Mg Ge Mg Mg Ge Mg Mg Ge Mg Mg Ge Mg Mg Ge Mg Mg Ge Mg Mg Ge Mg Mg Ge Mg Mg Ge Mg Mg Ge Mg Mg Ge Mg Mg Ge Mg Mg Ge Mg Mg Ge Mg Mg Ge Mg Mg Ge Mg Mg Ge Mg Mg Ge Mg Mg Ge Mg", "substrate_atoms": 72, "positions_from_the_learned_potential_A": [[2.59, 5.33, 7.1], [0.77, 6.33, 6.54], [4.03, 1.54, 7.05], [2.72, 3.16, 6.61], [-1.25, 5.89, 7.09], [-3.28, 6.32, 6.6], [1.42, 1.47, 6.89], [7.48, 0.45, 8.71], [4.67, 4.07, 8.35], [0.59, 6.5, 9.04], [1.48, 3.44, 8.71], [2.44, 5.42, 10.82], [4.44, 4.25, 10.82], [4.43, 2.03, 10.76], [6.41, 0.89, 10.84], [-1.41, 5.33, 10.74], [0.55, 4.16, 10.84], [0.66, 1.89, 10.81], [2.59, 0.76, 10.75], [0.0, 0.0, 12.71], [-1.9, 3.39, 12.71], [0.08, 6.79, 12.71], [1.99, 3.39, 12.71], [3.22, 4.95, 14.74], [1.26, 6.1, 14.74], [5.12, 1.56, 14.74], [3.16, 2.71, 14.74], [-0.67, 4.95, 14.74], [-2.63, 6.1, 14.74], [1.23, 1.56, 14.74], [-0.73, 2.71, 14.74], [0.0, 0.0, 16.77], [-1.9, 3.39, 16.77], [0.08, 6.79, 16.77], [1.99, 3.39, 16.77], [2.74, 5.23, 18.79], [4.71, 4.08, 18.79], [4.65, 1.84, 18.79], [6.61, 0.69, 18.79], [-1.15, 5.23, 18.79], [0.81, 4.08, 18.79], [0.76, 1.84, 18.79], [2.72, 0.69, 18.79], [0.0, 0.0, 20.82], [-1.9, 3.39, 20.82], [0.08, 6.79, 20.82], [1.99, 3.39, 20.82], [3.22, 4.95, 22.85], [1.26, 6.1, 22.85], [5.12, 1.56, 22.85], [3.16, 2.71, 22.85], [-0.67, 4.95, 22.85], [-2.63, 6.1, 22.85], [1.23, 1.56, 22.85], [-0.73, 2.71, 22.85], [-0.02, 0.13, 24.84], [5.92, 3.25, 24.95], [3.6, 0.18, 24.86], [1.83, 3.28, 24.9], [2.47, 5.32, 26.58], [4.44, 4.3, 26.62], [4.35, 1.94, 26.84], [6.31, 0.83, 26.69], [-1.74, 5.83, 27.01], [0.34, 4.72, 26.39], [0.07, 2.51, 26.99], [2.21, 1.27, 26.97], [3.94, 6.62, 28.71], [3.52, 3.65, 28.88], [2.83, 0.76, 29.51], [0.91, 5.48, 28.81], [-0.98, 3.09, 29.01], [2.78, 0.74, 53.94], [4.11, 3.0, 53.25], [1.52, 3.0, 52.26], [4.12, 3.01, 50.46], [1.52, 3.01, 49.52], [2.79, 0.74, 48.63], [1.52, 3.01, 46.8], [2.79, 0.74, 45.89], [4.11, 3.0, 44.97], [2.79, 0.75, 43.14], [4.12, 3.01, 42.23], [1.52, 3.0, 41.32], [4.12, 3.01, 39.49], [1.52, 3.01, 38.57], [2.79, 0.74, 37.66], [1.52, 3.01, 35.83], [2.79, 0.75, 34.96], [4.08, 3.03, 34.02], [2.81, 0.75, 32.28], [4.02, 2.96, 31.31], [1.18, 3.01, 30.26], [-1.08, 3.0, 53.94], [0.24, 5.26, 53.25], [-2.35, 5.26, 52.26], [0.25, 5.27, 50.46], [-2.34, 5.27, 49.52], [-1.08, 3.0, 48.63], [-2.34, 5.27, 46.8], [-1.07, 3.01, 45.89], [0.25, 5.27, 44.97], [-1.07, 3.01, 43.14], [0.25, 5.27, 42.23], [-2.35, 5.27, 41.32], [0.25, 5.27, 39.49], [-2.34, 5.27, 38.57], [-1.08, 3.0, 37.66], [-2.34, 5.27, 35.83], [-1.08, 3.0, 34.87], [0.29, 5.3, 34.03], [-1.08, 2.99, 32.14], [0.32, 5.41, 31.34], [-2.1, 4.99, 30.18], [2.84, 5.26, 53.94], [0.19, 0.73, 53.25], [5.38, 0.74, 52.26], [0.2, 0.74, 50.46], [5.39, 0.74, 49.52], [2.84, 5.27, 48.63], [5.39, 0.75, 46.8], [2.85, 5.27, 45.89], [0.19, 0.74, 44.97], [2.85, 5.27, 43.14], [0.2, 0.74, 42.23], [5.38, 0.74, 41.32], [0.2, 0.75, 39.49], [5.39, 0.74, 38.57], [2.84, 5.27, 37.66], [5.39, 0.75, 35.83], [2.85, 5.27, 34.92], [0.2, 0.69, 34.0], [2.89, 5.29, 32.07], [0.3, 0.63, 31.25], [5.63, 1.14, 30.01]], "relaxed_positions_A": [[2.59, 5.33, 7.1], [0.77, 6.33, 6.54], [4.03, 1.54, 7.05], [2.72, 3.16, 6.61], [-1.25, 5.89, 7.09], [-3.28, 6.32, 6.6], [1.42, 1.47, 6.89], [7.48, 0.45, 8.71], [4.67, 4.07, 8.35], [0.59, 6.5, 9.04], [1.48, 3.44, 8.71], [2.44, 5.42, 10.82], [4.44, 4.25, 10.82], [4.43, 2.03, 10.76], [6.41, 0.89, 10.84], [-1.41, 5.33, 10.74], [0.55, 4.16, 10.84], [0.66, 1.89, 10.81], [2.59, 0.76, 10.75], [0.0, 0.0, 12.71], [-1.9, 3.39, 12.71], [0.08, 6.79, 12.71], [1.99, 3.39, 12.71], [3.22, 4.95, 14.74], [1.26, 6.1, 14.74], [5.12, 1.56, 14.74], [3.16, 2.71, 14.74], [-0.67, 4.95, 14.74], [-2.63, 6.1, 14.74], [1.23, 1.56, 14.74], [-0.73, 2.71, 14.74], [0.0, 0.0, 16.77], [-1.9, 3.39, 16.77], [0.08, 6.79, 16.77], [1.99, 3.39, 16.77], [2.74, 5.23, 18.79], [4.71, 4.08, 18.79], [4.65, 1.84, 18.79], [6.61, 0.69, 18.79], [-1.15, 5.23, 18.79], [0.81, 4.08, 18.79], [0.76, 1.84, 18.79], [2.72, 0.69, 18.79], [0.0, 0.0, 20.82], [-1.9, 3.39, 20.82], [0.08, 6.79, 20.82], [1.99, 3.39, 20.82], [3.22, 4.95, 22.85], [1.26, 6.1, 22.85], [5.12, 1.56, 22.85], [3.16, 2.71, 22.85], [-0.67, 4.95, 22.85], [-2.63, 6.1, 22.85], [1.23, 1.56, 22.85], [-0.73, 2.71, 22.85], [-0.03, 0.12, 24.83], [5.98, 3.21, 25.0], [3.58, 0.18, 24.83], [1.85, 3.25, 24.91], [2.46, 5.32, 26.55], [4.44, 4.31, 26.67], [4.4, 1.91, 26.8], [6.36, 0.83, 26.72], [-1.74, 5.86, 26.93], [0.32, 4.7, 26.37], [0.16, 2.5, 27.09], [2.26, 1.28, 26.99], [3.98, 6.6, 28.71], [3.52, 3.61, 28.88], [2.8, 0.75, 29.5], [0.87, 5.46, 28.78], [-1.0, 3.06, 29.09], [2.79, 0.72, 53.98], [4.12, 2.98, 53.3], [1.52, 2.98, 52.3], [4.12, 2.99, 50.51], [1.53, 2.99, 49.57], [2.8, 0.73, 48.68], [1.53, 2.99, 46.84], [2.8, 0.73, 45.93], [4.12, 2.99, 45.02], [2.8, 0.73, 43.19], [4.12, 2.99, 42.27], [1.53, 2.99, 41.36], [4.12, 2.99, 39.53], [1.53, 2.99, 38.62], [2.8, 0.73, 37.7], [1.53, 2.99, 35.87], [2.79, 0.73, 34.99], [4.08, 3.01, 34.06], [2.83, 0.74, 32.29], [4.01, 2.95, 31.33], [1.18, 3.0, 30.31], [-1.08, 2.98, 53.98], [0.25, 5.24, 53.3], [-2.34, 5.25, 52.3], [0.26, 5.25, 50.51], [-2.34, 5.25, 49.57], [-1.07, 2.99, 48.68], [-2.34, 5.26, 46.84], [-1.07, 2.99, 45.93], [0.26, 5.25, 45.02], [-1.07, 2.99, 43.19], [0.26, 5.25, 42.27], [-2.34, 5.25, 41.36], [0.26, 5.26, 39.53], [-2.34, 5.25, 38.62], [-1.07, 2.99, 37.7], [-2.34, 5.26, 35.87], [-1.07, 2.99, 34.89], [0.3, 5.29, 34.05], [-1.07, 2.97, 32.14], [0.38, 5.44, 31.34], [-2.1, 4.97, 30.26], [2.85, 5.25, 53.98], [0.2, 0.72, 53.3], [5.39, 0.72, 52.3], [0.2, 0.73, 50.51], [5.39, 0.73, 49.57], [2.85, 5.25, 48.68], [5.39, 0.73, 46.84], [2.85, 5.25, 45.93], [0.2, 0.73, 45.02], [2.85, 5.26, 43.19], [0.2, 0.73, 42.27], [5.39, 0.73, 41.36], [0.2, 0.73, 39.53], [5.39, 0.73, 38.62], [2.85, 5.25, 37.7], [5.39, 0.73, 35.87], [2.86, 5.26, 34.96], [0.21, 0.68, 34.03], [2.9, 5.27, 32.11], [0.33, 0.58, 31.26], [5.63, 1.09, 30.09]], "largest_force_eV_per_A": 0.033}, "notes_on_the_results": {"known_limit": "The crystals have begun to react or mix, which the values include, where atoms have lost at least half of their shortest bonds to their own crystal and are bonded to the other: 1 Ag of AgCuS (from S to Ge). Where a line on other endings gives only their values, their warnings weren't printed. Such an ending may have a field, charge in its bands, next to no gap or rearranged atoms, as about half of those in a test of junctions did. Our DFT code often warns that a k-mesh, which is shifted off Γ, lacks the crystal's symmetry. For 107 bulk crystals with that warning, the HSE06 gaps were within 0.1 eV of VASP's. Its effect on the slabs is untested.", "warnings": ["Alone, the slab of AgCuS has states deep in its gap, as a face that isn't fully reconstructed does. Its bare levels, the dipole and the work may therefore be far from a real surface's.", "In r²SCAN's narrower gaps the two crystals' bands overlap, so charge that passes between them may make the offsets too small.", "The interface has rearranged, moving an atom of Ag in AgCuS by 2.4 Å. The work includes that, and another search could end elsewhere."]}, "run_times": ["structure search with the learned potential PET-MAD and D3 (135 atoms): 369 s on 16 vCPUs (AMD EPYC).", "r²SCAN+rVV10 potentials and edges of a bulk crystal in our DFT code, 2 runs (3 to 6 atoms): 4 to 9 s each on 16 vCPUs (AMD EPYC).", "HSE06 band edges of a bulk crystal in our DFT code, 2 runs (3 to 6 atoms): 9 to 13 s each on 16 vCPUs (AMD EPYC).", "r²SCAN+rVV10 relaxation of a slab in our DFT code, 7 runs (63 to 135 atoms): 134 to 1,015 s each on 16 vCPUs (AMD EPYC, Intel Xeon).", "r²SCAN+rVV10 single point of a slab in our DFT code, 7 runs (63 to 135 atoms): 66 to 860 s each on 16 vCPUs (AMD EPYC, Intel Xeon)."]}